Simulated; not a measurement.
{"formula": "CsPaB2O6", "space_group": "Pmn2_1", "property": "Bader charges", "method": {"name": "r²SCAN, with Bader's analysis of the density", "program": "our DFT code", "known_error": "In our tests on over 100 crystals, our DFT code's and VASP's mean charges of an element differed by 0.01 e in the median, and by about 0.3 e at most, in perchlorates, where our DFT code's match a calculation with all the electrons."}, "notes": ["Sites are numbered by element in the order of the structure's list, and are given only where an element's atoms differ by 0.05 e or more.", "A Bader charge is not an oxidation state: in a salt it's usually smaller, and in an alloy it also counts how the atoms share the space.", "Our own script averages the atoms' charges, and gives any maximum of the density on a bond between two like atoms of a non-metal or metalloid to those atoms.", "The values leave out spin–orbit coupling.", "The remaining notes are on the crystal's structure and ground state.", "Few compounds of Pa have been made, so a missing competing phase is likelier than usual.", "Where empty 5f levels set the gap, that in r²SCAN can be far narrower than a hybrid functional's, and we haven't tested it against measurement.", "With spin–orbit coupling a gap in r²SCAN is usually too narrow, so it needn't be nearer the real one than the gap without."], "structure": {"cell": {"a": 7.822, "b": 4.22, "c": 10.405}, "sites": [["Cs", "2a", 0, 0.0516, 0], ["Pa", "2a", 0, 0.3958, 0.3996], ["B", "4b", 0.1613, 0.5174, 0.6847], ["O", "2a", 0, 0.5377, 0.7426], ["O", "2a", 0, 0.8953, 0.3993], ["O", "4b", 0.1834, 0.4125, 0.5622], ["O", "4b", 0.2041, 0.3875, 0.2574]], "relaxed_in": "r²SCAN", "starting_structure": "a guess, made by putting other elements into another crystal's structure, and relaxing or resizing it with learned potentials"}, "values": {"mean_charges_e": {"Cs": 0.91, "Pa": 3.08, "B": 2.42, "O": -1.47}, "charges_of_unlike_sites_e": {"O1": -1.65, "O2": -1.2, "O3": -1.5, "O4": -1.49}, "mean_basin_volumes_Å3": {"Cs": 39.0, "Pa": 16.0, "B": 1.8, "O": 18.7}}, "ground_state": {"method": "r²SCAN", "program": "our DFT code", "energy_above_hull_meV_per_atom": 7, "magnetic_order": "none"}, "run_times": {"this_property": ["Our DFT code, r²SCAN single point with Bader charges (20 atoms, 120 k-points): 97 s on 4 vCPUs (Intel Xeon)."]}}